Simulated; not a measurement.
{"formula": "Y4Ti3GeO14", "space_group": "R-3m", "property": "Bader charges", "method": {"name": "r²SCAN, with Bader's analysis of the density", "program": "our DFT code", "known_error": "In our tests on over 100 crystals, our DFT code's and VASP's mean charges of an element differed by 0.01 e in the median, and by about 0.3 e at most, in perchlorates, where our DFT code's match a calculation with all the electrons."}, "notes": ["Sites are numbered by element in the order of the structure's list, and are given only where an element's atoms differ by 0.05 e or more.", "A Bader charge is not an oxidation state: in a salt it's usually smaller, and in an alloy it also counts how the atoms share the space.", "Our own script averages the atoms' charges, and gives any maximum of the density on a bond between two like atoms of a non-metal or metalloid to those atoms.", "The remaining notes are on the crystal's structure and ground state.", "In a wide-gap oxide of Ti, V, Nb, Ta, Mo or W, the gap in r²SCAN is typically 0 to 15% below the measured edge of absorption, by our tests."], "values": {"mean_charges_e": {"Y": 2.26, "Ti": 2.39, "Ge": 2.55, "O": -1.34}, "charges_of_unlike_sites_e": {"O1": -1.45, "O2": -1.33, "O3": -1.31}, "mean_basin_volumes_Å3": {"Y": 12.1, "Ti": 6.8, "Ge": 6.2, "O": 12.8}}, "structure": {"cell": {"a": 7.116, "c": 17.373}, "sites": [["Y", "3a", 0, 0, 0], ["Y", "9d", 0.5, 0, 0.5], ["Ti", "9e", 0.5, 0, 0], ["Ge", "3b", 0, 0, 0.5], ["O", "6c", 0, 0, 0.1255], ["O", "18h", 0.132, 0.868, 0.4435], ["O", "18h", 0.1362, 0.8638, 0.6949]], "relaxed_in": "r²SCAN", "starting_structure": "a guess, made by putting other elements into another crystal's structure, and relaxing or resizing it with learned potentials"}, "ground_state": {"method": "r²SCAN", "program": "our DFT code", "energy_above_hull_meV_per_atom": 6, "magnetic_order": "none"}, "run_times": {"this_property": ["Our DFT code, r²SCAN single point with Bader charges (22 atoms, 196 k-points): 36 s on 4 vCPUs (AMD EPYC)."]}}